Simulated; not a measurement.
{"subject": "Diffusion of N along the coincidence interface of Mo(110) with Ti-terminated TiN(111)", "series": ["Solutes and the host's own atoms diffusing along the coincidence interface of Mo(110) with Ti-terminated TiN(111), in which the moving element changes", "Diffusion of N along interfaces of Mo (bcc), in which the liner or cap changes"], "method": "Plane-wave PAW r²SCAN, at a cutoff of 510 eV, with no spin–orbit coupling, zero-point energy, tunnelling or entropy. The periodic cell has 175 sites and one defect, 7.7 Å from its images. Its size is fixed, as are the atoms at its second interface, 13.5 Å away through the Mo and 9.6 Å on the other side. The perfect crystal's cell has 128 sites, and meshes that are about as dense. A learned potential proposed the defect's forms and the hops between them, some of several atoms at once, from 4.5 Å into the Mo, where heights are negative, to 1.0 Å beyond the interface. The guest wasn't tried on the sites of the TiN or inside that, where it may lie lower. An optimiser of ours then relaxed on r²SCAN's forces the forms that might be lowest, and the forms and saddles of the lowest routes, aiming at 0.03 eV/Å, on 4 k-points and with a Gaussian smearing of 0.25 eV. Those runs had no spin. Hops in which atoms pass from site to site in a ring round the cell were left out. Each relaxed hop was traced from end to end, in steps that move no atom by more than about 1 Å, so a short one may have no points but its ends and its top. No frequencies were calculated. Each energy is a single point on 24 k-points, with a search for lower electronic states, extrapolated from a smearing of 0.15 eV. There the program solves a few k-points and interpolates to the rest, and the search's trials take a coarser mesh. The other methods are such single points on r²SCAN's deciding structures, on 24 k-points, scaled to their own volume of Mo: PBEsol (480 eV, lengths × 0.9932) and RPBE (480 eV, lengths × 1.008). Lengths, charges and moments are r²SCAN's. A route is a chain of hops that carries N on without end, at least partly along the named direction, and its migration barrier is its highest point over that defect's lowest form. Each activation energy counts from the lowest state in its own cell, so where the interface binds the mover it can have a higher one than the crystal and still carry more. An activation energy adds the cost of forming that defect from the lowest state of N in the same cell, with the host's atoms taken from or given to the perfect crystal. N was made to travel only as an interstitial.", "known_errors": "In random cases without a gap, a second search, twice as hard and on another potential, changed the easiest direction's value by 0.03 eV on average (2% of the mean value), and by over 0.1 eV in 4 of 32, and the other direction's by 0.02 eV on average (1% of the mean value), and by over 0.1 eV in 3 of 32. In tests, mostly of metals' grain boundaries, a new search in a cell of about twice the area changed the easiest direction's value by 0.15 eV on average (8% of the mean value), and by over 0.1 eV in 7 of 12, and the other direction's by 0.13 eV on average (6% of the mean value), and by over 0.1 eV in 3 of 11. One ordered boundary or interface at 0 K isn't a real one, which is more disordered and has many routes.", "lab_check": "This sort missed its lab check, of activation energies along wires' interfaces. Differences between liners or caps were off by 0.39 eV, or 128% of their measured size. Real liners and caps are often amorphous, and ours are crystals.", "clean_interface": {"method": "r²SCAN", "surface_cells_of_wire_and_partner": [14, 13], "angle_between_their_shortest_lattice_vectors_deg": 0.8, "wire_strain_percent": 0, "partner_principal_strains_percent": [0.2, -2.7], "wire_thickness_A": 13.5, "partner_thickness_A": 9.7, "wire_atoms_in_a_full_layer": 14, "wire_atoms_added_at_the_interface": 0, "wires_outer_layers": [{"atoms": 14, "spacing_from_the_partners_first_layer_A": 2.35}], "pairs_across_the_interface": {"Mo-N": {"shortest_A": 3.59}, "Mo-Ti": {"shortest_A": 2.71, "within_3.77_A": {"pairs_per_nm2": 51.9, "mean_A": 3.07}}}, "work_of_separation_J_m2": 5.09, "work_of_parting_one_layer_within_the_wire_J_m2": 6.05, "found_by": "learned potentials' searches over translations and the number of the wire's atoms, with the lowest forms relaxed in r²SCAN. The orientation and termination were chosen, and the interface was kept sharp."}, "in_the_perfect_crystal": [{"defect": "N on a site", "searched": {"PET-MAD": {"starts": 5, "forms": 1}, "r²SCAN": {"forms": 1}}, "forms": [{"form": "A", "N": {"neighbours_A": {"Mo": [2.03, 2.12, 2.12, 2.12, 2.12]}, "next_atom_beyond_those_A": 3.45, "Voronoi_volume_A3": 12.8, "from_the_nearest_Mo_site_A": 1.37, "Bader_charge_e": -1.41}, "over_the_lowest_form_eV": {"r²SCAN": 0.0}}], "lowest_form_over_the_lowest_state_of_N_here_eV": {"r²SCAN": 1.05, "PBEsol": 0.96, "RPBE": 0.87}}, {"defect": "N as an interstitial", "searched": {"PET-MAD": {"starts": 18, "forms": 1, "paths": 10}, "r²SCAN": {"forms": 1, "paths": 1}}, "forms": [{"form": "A", "N": {"neighbours_A": {"Mo": [1.93, 1.93, 2.19, 2.19, 2.19, 2.19]}, "next_atom_beyond_those_A": 3.54, "Voronoi_volume_A3": 9.2, "Bader_charge_e": -1.54}, "over_the_lowest_form_eV": {"r²SCAN": 0.0}}], "lowest_form_over_the_lowest_state_of_N_here_eV": {"r²SCAN": 0.0, "PBEsol": 0.0, "RPBE": 0.0}, "main_hops": [{"hop": 1, "between_forms": ["A", "A"], "atoms_that_move_A": [["N", 1.57]], "N_at_the_top": {"neighbours_A": {"Mo": [1.95, 1.95, 1.95, 1.95]}, "next_atom_beyond_those_A": 2.87, "Voronoi_volume_A3": 10.0, "Bader_charge_e": -1.44}, "top_over_its_two_ends_eV": {"r²SCAN": [0.79, 0.79]}, "top_over_the_lowest_form_eV": {"r²SCAN": 0.79}}], "lowest_route_in_any_direction": {"hops_in_a_repeat": 2, "repeat_A": 3.15, "highest_hop": 1, "migration_barrier_eV": {"r²SCAN": 0.79, "PBEsol": 0.79, "RPBE": 0.68}}}], "at_the_interface": [{"defect": "N on a site", "searched": {"PET-MAD": {"starts": 44, "forms": 29}, "r²SCAN": {"forms": 5}}, "forms": [{"form": "A", "N": {"height_A": -0.08, "neighbours_A": {"Ti": [2.05, 2.06, 2.1], "Mo": [2.08, 2.1]}, "next_atom_beyond_those_A": 2.92, "Voronoi_volume_A3": 12.5, "from_the_nearest_Mo_site_A": 1.45, "Bader_charge_e": -1.6}, "over_the_lowest_form_eV": {"r²SCAN": 0.0}}], "lowest_form_over_the_lowest_state_of_N_here_eV": {"r²SCAN": 2.74, "PBEsol": 2.7, "RPBE": 2.44}}, {"defect": "N as an interstitial", "searched": {"PET-MAD": {"starts": 224, "forms": 65, "paths": 430}, "r²SCAN": {"forms": 22, "paths": 21, "further_tops_looked_at": 9}}, "forms": [{"form": "A", "N": {"height_A": 0.02, "neighbours_A": {"Ti": [2.02, 2.02, 2.19], "Mo": [2.02, 2.07, 2.2]}, "next_atom_beyond_those_A": 2.83, "Voronoi_volume_A3": 9.1, "Bader_charge_e": -1.7}, "over_the_lowest_form_eV": {"r²SCAN": 0.0}}, {"form": "B", "N": {"height_A": 0.01, "neighbours_A": {"Ti": [1.99, 2.05, 2.19], "Mo": [2.0, 2.1, 2.19]}, "next_atom_beyond_those_A": 2.83, "Voronoi_volume_A3": 9.1, "Bader_charge_e": -1.7}, "over_the_lowest_form_eV": {"r²SCAN": 0.09}}, {"form": "C", "N": {"height_A": 0.01, "neighbours_A": {"Ti": [1.96, 2.08, 2.2], "Mo": [1.98, 2.13, 2.18]}, "next_atom_beyond_those_A": 2.84, "Voronoi_volume_A3": 9.1, "Bader_charge_e": -1.69}, "over_the_lowest_form_eV": {"r²SCAN": 0.26}}, {"form": "D", "N": {"height_A": -0.04, "neighbours_A": {"Mo": [2.01, 2.07, 2.12], "Ti": [2.04, 2.05, 2.2], "N": [2.52]}, "next_atom_beyond_those_A": 3.34, "Voronoi_volume_A3": 8.9, "Bader_charge_e": -1.68}, "over_the_lowest_form_eV": {"r²SCAN": 0.39}}, {"form": "E", "N": {"height_A": 0.01, "neighbours_A": {"Ti": [1.94, 2.11, 2.2], "Mo": [1.97, 2.15, 2.18]}, "next_atom_beyond_those_A": 2.85, "Voronoi_volume_A3": 9.1, "Bader_charge_e": -1.69}, "over_the_lowest_form_eV": {"r²SCAN": 0.5}}, {"form": "F", "N": {"height_A": -0.04, "neighbours_A": {"Ti": [1.97, 2.12, 2.21], "Mo": [1.97, 2.11, 2.12], "N": [2.53]}, "next_atom_beyond_those_A": 3.43, "Voronoi_volume_A3": 8.9, "Bader_charge_e": -1.68}, "over_the_lowest_form_eV": {"r²SCAN": 0.62}}, {"form": "G", "N": {"height_A": -0.04, "neighbours_A": {"Ti": [1.9, 2.22, 2.26], "Mo": [1.93, 2.14, 2.17]}, "next_atom_beyond_those_A": 2.56, "Voronoi_volume_A3": 9.2, "Bader_charge_e": -1.66}, "over_the_lowest_form_eV": {"r²SCAN": 1.34}}, {"form": "H", "N": {"height_A": -0.0, "neighbours_A": {"Ti": [1.88, 2.23, 2.23], "Mo": [1.91, 2.19, 2.23]}, "next_atom_beyond_those_A": 2.83, "Voronoi_volume_A3": 9.4, "Bader_charge_e": -1.66}, "over_the_lowest_form_eV": {"r²SCAN": 1.51}}, {"form": "I", "N": {"height_A": -0.05, "neighbours_A": {"Ti": [1.88], "Mo": [1.91]}, "next_atom_beyond_those_A": 2.16, "Voronoi_volume_A3": 9.4, "Bader_charge_e": -1.64}, "over_the_lowest_form_eV": {"r²SCAN": 1.65}}], "lowest_form_over_the_lowest_state_of_N_here_eV": {"r²SCAN": 0.0, "PBEsol": 0.0, "RPBE": 0.0}, "main_hops": [{"hop": 1, "between_forms": ["H", "D"], "atoms_that_move_A": [["N", 1.6]], "N_at_the_top": {"height_A": -0.04, "neighbours_A": {"Ti": [1.9, 2.12], "Mo": [1.93, 2.03]}, "next_atom_beyond_those_A": 2.61, "Voronoi_volume_A3": 10.1, "Bader_charge_e": -1.58}, "top_over_its_two_ends_eV": {"r²SCAN": [0.61, 1.73]}, "top_over_the_lowest_form_eV": {"r²SCAN": 2.12}}, {"hop": 2, "between_forms": ["E", "G"], "atoms_that_move_A": [["N", 1.46]], "N_at_the_top": {"height_A": -0.02, "neighbours_A": {"Ti": [1.91, 2.02], "Mo": [1.96, 1.98]}, "next_atom_beyond_those_A": 2.59, "Voronoi_volume_A3": 10.0, "Bader_charge_e": -1.6}, "top_over_its_two_ends_eV": {"r²SCAN": [1.63, 0.79]}, "top_over_the_lowest_form_eV": {"r²SCAN": 2.13}}, {"hop": 3, "between_forms": ["F", "H"], "atoms_that_move_A": [["N", 1.43]], "N_at_the_top": {"height_A": 0.02, "neighbours_A": {"Mo": [1.9, 2.1], "Ti": [1.92, 2.0]}, "next_atom_beyond_those_A": 2.62, "Voronoi_volume_A3": 10.1, "Bader_charge_e": -1.6}, "top_over_its_two_ends_eV": {"r²SCAN": [1.58, 0.68]}, "top_over_the_lowest_form_eV": {"r²SCAN": 2.19}}, {"hop": 4, "between_forms": ["I", "C"], "atoms_that_move_A": [["N", 1.5]], "N_at_the_top": {"height_A": 0.01, "neighbours_A": {"Ti": [1.89, 2.03], "Mo": [1.92, 2.06]}, "next_atom_beyond_those_A": 2.55, "Voronoi_volume_A3": 10.1, "Bader_charge_e": -1.6}, "top_over_its_two_ends_eV": {"r²SCAN": [0.59, 1.98]}, "top_over_the_lowest_form_eV": {"r²SCAN": 2.24}}], "lowest_route_along_[-111]": {"hops_in_a_repeat": 21, "repeat_A": {"[-111]": 3.64, "[1-12]": 28.3}, "highest_hop": 4, "migration_barrier_eV": {"r²SCAN": 2.24, "PBEsol": 2.24, "RPBE": 2.04}}, "lowest_route_along_[1-12]": {"hops_in_a_repeat": 21, "repeat_A": {"[-111]": 3.64, "[1-12]": 28.3}, "highest_hop": 4, "migration_barrier_eV": {"r²SCAN": 2.24, "PBEsol": 2.24, "RPBE": 2.04}}}], "result": {"in the perfect crystal": {"carried_in_r²SCAN_by": "N as an interstitial", "activation_energy_eV": {"r²SCAN": 0.79, "PBEsol": 0.79, "RPBE": 0.68}}, "along [-111]": {"carried_in_r²SCAN_by": "N as an interstitial", "activation_energy_eV": {"r²SCAN": 2.24, "PBEsol": 2.24, "RPBE": 2.04}}, "along [1-12]": {"carried_in_r²SCAN_by": "N as an interstitial", "activation_energy_eV": {"r²SCAN": 2.24, "PBEsol": 2.24, "RPBE": 2.04}}, "segregation_energy_eV_negative_if_bound": {"r²SCAN": -2.86, "PBEsol": -2.74, "RPBE": -2.59}, "easiest_top_over_the_lowest_state_in_the_perfect_crystal_eV": {"r²SCAN": -0.62, "PBEsol": -0.5, "RPBE": -0.55}, "easiest_direction_less_the_perfect_crystal_eV": {"r²SCAN": 1.45, "PBEsol": 1.45, "RPBE": 1.36}, "agreement": "The methods agree on the sign. In r²SCAN, PBEsol and RPBE the activation energy is higher along the interface. They span 0.09 eV, or 6% of the largest.", "with_the_segregation_energy_counted": {"about": "That difference plus the segregation energy is the change in the activation energy of the flux of N, while it's dilute and in equilibrium with the perfect crystal. A strongly bound one soon fills its sites, and then gains less.", "easiest_direction_less_the_perfect_crystal_eV": {"r²SCAN": -1.41, "PBEsol": -1.3, "RPBE": -1.23}, "agreement": "The methods agree on the sign. In r²SCAN, PBEsol and RPBE that flux has a lower activation energy along the interface. They span 0.18 eV, or 13% of the largest."}, "log10_rates": {"about": "The common logarithm of (kT/h) exp(−E/kT), per second, with that activation energy as E. The prefactor is assumed, and entropies and correlation are left out, so it may be off by a few powers of ten.", "at_100_C": {"easiest direction": {"r²SCAN": -17.4, "PBEsol": -17.4, "RPBE": -14.7, "spread": 2.7}, "perfect crystal": {"r²SCAN": 2.2, "PBEsol": 2.2, "RPBE": 3.7, "spread": 1.5}}, "at_400_C": {"easiest direction": {"r²SCAN": -3.6, "PBEsol": -3.6, "RPBE": -2.1, "spread": 1.5}, "perfect crystal": {"r²SCAN": 7.2, "PBEsol": 7.2, "RPBE": 8.1, "spread": 0.9}}}}, "structures": {"of": "N as an interstitial, at the interface, relaxed in r²SCAN", "cell_A": [[7.2762, 2.5725, 0.0], [-1.819, 12.8626, 0.0], [1.4082, 1.3979, 23.1221]], "interface_at_z_A": 11.56, "symbols": "Mo Mo Mo Mo Mo Mo Mo Mo Mo Mo Mo Mo Mo Mo N N N N N N N N N N N N N Ti Ti Ti Ti Ti Ti Ti Ti Ti Ti Ti Ti Ti Mo Mo Mo Mo Mo Mo Mo Mo Mo Mo Mo Mo Mo Mo Mo Mo Mo Mo Mo Mo Mo Mo Mo Mo Mo Mo Mo Mo Mo Mo Mo Mo Mo Mo Mo Mo Mo Mo Mo Mo Mo Mo Mo Mo Mo Mo Mo Mo Mo Mo Mo Mo Mo Mo Mo Mo Mo Mo Mo Mo Mo Mo Mo Mo Mo Mo Mo Mo Mo Mo Ti Ti Ti Ti Ti Ti Ti Ti Ti Ti Ti Ti Ti N N N N N N N N N N N N N Ti Ti Ti Ti Ti Ti Ti Ti Ti Ti Ti Ti Ti N N N N N N N N N N N N N Ti Ti Ti Ti Ti Ti Ti Ti Ti Ti Ti Ti Ti N", "lowest_form_A": [[-0.44, 14.19, 22.39], [3.23, 3.9, 22.43], [2.43, 6.52, 22.39], [1.53, 9.12, 22.4], [0.56, 11.66, 22.37], [5.93, 3.9, 22.41], [5.13, 6.5, 22.4], [4.26, 9.12, 22.4], [3.32, 11.68, 22.38], [2.31, 14.2, 22.38], [7.82, 6.48, 22.42], [6.98, 9.1, 22.39], [6.07, 11.69, 22.39], [5.07, 14.22, 22.37], [0.02, 13.75, 18.85], [1.5, 11.16, 18.86], [6.19, 3.46, 18.85], [5.85, 13.73, 18.86], [7.36, 11.15, 18.87], [1.68, 6.02, 18.86], [2.94, 13.74, 18.85], [4.42, 11.15, 18.86], [5.99, 8.58, 18.86], [7.6, 6.03, 18.85], [3.03, 8.58, 18.87], [4.64, 6.02, 18.85], [3.26, 3.46, 18.85], [1.85, 2.61, 20.04], [1.47, 12.88, 20.05], [6.18, 5.19, 20.03], [5.85, 15.46, 20.05], [-0.0, 10.3, 20.05], [1.55, 7.74, 20.03], [4.77, 2.6, 20.05], [4.37, 12.88, 20.05], [5.86, 10.31, 20.04], [7.5, 7.76, 20.02], [2.92, 10.3, 20.05], [4.52, 7.74, 20.02], [3.21, 5.19, 20.02], [4.6, 14.12, 1.47], [0.95, 1.25, 1.49], [0.05, 3.84, 1.52], [6.44, 8.98, 1.49], [5.52, 11.56, 1.47], [1.86, 14.12, 1.48], [2.77, 3.84, 1.51], [1.89, 6.41, 1.5], [0.98, 8.99, 1.47], [0.05, 11.55, 1.47], [5.5, 3.83, 1.5], [4.61, 6.41, 1.52], [3.71, 8.98, 1.48], [2.78, 11.56, 1.46], [3.7, 12.85, 3.7], [5.51, 15.42, 3.7], [6.42, 5.13, 3.71], [5.51, 7.71, 3.71], [4.61, 10.28, 3.7], [0.96, 12.85, 3.7], [1.87, 2.56, 3.72], [0.96, 5.14, 3.71], [0.06, 7.71, 3.7], [-0.85, 10.28, 3.69], [4.6, 2.56, 3.71], [3.69, 5.13, 3.72], [2.78, 7.71, 3.71], [1.88, 10.28, 3.7], [2.79, 11.57, 5.92], [4.61, 14.15, 5.93], [5.51, 3.86, 5.94], [4.6, 6.43, 5.94], [3.69, 9.01, 5.94], [0.06, 11.57, 5.92], [0.97, 1.3, 5.93], [0.05, 3.86, 5.95], [6.42, 9.0, 5.94], [5.51, 11.57, 5.93], [1.88, 14.15, 5.94], [2.77, 3.86, 5.94], [1.87, 6.43, 5.94], [0.96, 9.01, 5.94], [1.89, 10.3, 8.15], [3.71, 12.87, 8.14], [4.58, 2.6, 8.14], [3.68, 5.15, 8.18], [2.77, 7.73, 8.15], [-0.84, 10.31, 8.13], [5.53, 15.45, 8.15], [6.41, 5.15, 8.17], [5.5, 7.72, 8.17], [4.61, 10.3, 8.14], [0.99, 12.89, 8.13], [1.87, 2.58, 8.17], [0.95, 5.15, 8.17], [0.04, 7.73, 8.15], [1.02, 8.98, 10.39], [2.83, 11.61, 10.35], [1.89, 14.16, 10.38], [2.75, 3.84, 10.4], [1.82, 6.39, 10.38], [5.58, 11.67, 10.41], [4.53, 14.28, 10.27], [5.49, 3.88, 10.39], [4.54, 6.4, 10.38], [3.69, 9.01, 10.4], [0.12, 11.6, 10.35], [0.99, 1.31, 10.38], [7.28, 6.4, 10.39], [6.38, 8.98, 10.39], [4.38, 12.85, 12.79], [6.0, 10.27, 12.78], [1.45, 12.86, 12.75], [3.02, 10.3, 12.78], [4.68, 7.74, 12.75], [6.2, 5.16, 12.72], [0.05, 10.26, 12.8], [1.71, 7.74, 12.76], [3.28, 5.17, 12.72], [4.69, 2.59, 12.72], [0.35, 5.17, 12.73], [1.81, 2.58, 12.72], [5.8, 15.39, 12.69], [2.95, 12.0, 13.96], [4.54, 9.45, 13.94], [0.02, 12.0, 13.94], [1.6, 9.44, 13.96], [3.19, 6.89, 13.92], [4.7, 4.31, 13.92], [5.9, 12.0, 13.97], [0.23, 6.89, 13.92], [1.78, 4.32, 13.91], [3.26, 1.72, 13.93], [6.13, 6.89, 13.91], [7.62, 4.29, 13.91], [4.36, 14.58, 13.92], [2.91, 13.73, 15.13], [4.46, 11.15, 15.16], [-0.02, 13.75, 15.12], [1.53, 11.16, 15.15], [3.1, 8.6, 15.14], [4.65, 6.03, 15.13], [5.86, 13.73, 15.16], [0.16, 8.58, 15.17], [1.71, 6.03, 15.13], [3.23, 3.45, 15.12], [6.04, 8.6, 15.14], [7.58, 6.03, 15.12], [6.16, 3.45, 15.12], [1.48, 12.88, 16.4], [3.01, 10.3, 16.41], [5.83, 15.46, 16.39], [0.07, 10.3, 16.41], [1.64, 7.73, 16.4], [3.2, 5.16, 16.38], [4.41, 12.88, 16.4], [5.96, 10.3, 16.4], [7.54, 7.73, 16.38], [1.8, 2.59, 16.38], [4.59, 7.73, 16.39], [6.14, 5.16, 16.38], [4.72, 2.59, 16.39], [1.47, 14.6, 17.65], [2.98, 12.02, 17.66], [7.63, 4.31, 17.65], [0.05, 12.02, 17.66], [1.56, 9.44, 17.65], [3.12, 6.87, 17.64], [4.4, 14.6, 17.66], [5.9, 12.01, 17.66], [7.45, 9.44, 17.65], [1.75, 4.31, 17.65], [4.51, 9.43, 17.65], [6.08, 6.87, 17.64], [4.69, 4.31, 17.65], [-1.41, 10.94, 11.58]], "top_of_the_easiest_route_A": [[-0.44, 14.19, 22.39], [3.23, 3.9, 22.43], [2.43, 6.52, 22.39], [1.53, 9.12, 22.4], [0.56, 11.66, 22.37], [5.93, 3.9, 22.41], [5.13, 6.5, 22.4], [4.26, 9.12, 22.4], [3.32, 11.68, 22.38], [2.31, 14.2, 22.38], [7.82, 6.48, 22.42], [6.98, 9.1, 22.39], [6.07, 11.69, 22.39], [5.07, 14.22, 22.37], [0.02, 13.75, 18.85], [1.5, 11.16, 18.86], [6.19, 3.46, 18.85], [5.85, 13.73, 18.86], [7.36, 11.15, 18.87], [1.68, 6.02, 18.86], [2.94, 13.74, 18.85], [4.42, 11.15, 18.86], [5.99, 8.58, 18.86], [7.6, 6.03, 18.85], [3.03, 8.58, 18.87], [4.64, 6.02, 18.85], [3.26, 3.46, 18.85], [1.85, 2.61, 20.04], [1.47, 12.88, 20.05], [6.18, 5.19, 20.03], [5.85, 15.46, 20.05], [-0.0, 10.3, 20.05], [1.55, 7.74, 20.03], [4.77, 2.6, 20.05], [4.37, 12.88, 20.05], [5.86, 10.31, 20.04], [7.5, 7.76, 20.02], [2.92, 10.3, 20.05], [4.52, 7.74, 20.02], [3.21, 5.19, 20.02], [4.61, 14.11, 1.47], [0.97, 1.24, 1.49], [0.07, 3.82, 1.51], [6.46, 8.97, 1.48], [5.54, 11.55, 1.46], [1.88, 14.11, 1.48], [2.79, 3.82, 1.51], [1.91, 6.39, 1.5], [1.0, 8.97, 1.46], [0.06, 11.54, 1.46], [5.52, 3.82, 1.5], [4.63, 6.39, 1.51], [3.73, 8.97, 1.47], [2.8, 11.55, 1.46], [3.73, 12.83, 3.68], [5.54, 15.4, 3.7], [6.46, 5.11, 3.71], [5.55, 7.68, 3.7], [4.64, 10.25, 3.68], [0.99, 12.83, 3.69], [1.9, 2.53, 3.71], [1.0, 5.11, 3.71], [0.09, 7.68, 3.69], [-0.82, 10.25, 3.68], [4.63, 2.53, 3.7], [3.73, 5.11, 3.71], [2.82, 7.68, 3.7], [1.91, 10.25, 3.68], [2.84, 11.54, 5.9], [4.65, 14.12, 5.92], [5.56, 3.82, 5.95], [4.64, 6.39, 5.93], [3.75, 8.96, 5.91], [0.11, 11.54, 5.9], [1.01, 1.25, 5.94], [0.1, 3.82, 5.94], [6.47, 8.96, 5.92], [5.56, 11.54, 5.9], [1.93, 14.12, 5.92], [2.83, 3.82, 5.95], [1.92, 6.39, 5.93], [1.01, 8.96, 5.9], [1.99, 10.23, 8.07], [3.78, 12.83, 8.14], [4.66, 2.54, 8.18], [3.73, 5.1, 8.17], [2.83, 7.67, 8.13], [-0.78, 10.24, 8.09], [5.59, 15.4, 8.15], [6.46, 5.11, 8.16], [5.55, 7.68, 8.15], [4.67, 10.25, 8.1], [1.06, 12.85, 8.11], [1.94, 2.54, 8.16], [1.0, 5.1, 8.16], [0.11, 7.68, 8.12], [1.03, 8.94, 10.36], [2.98, 11.56, 10.34], [2.04, 14.12, 10.38], [2.79, 3.79, 10.4], [1.86, 6.36, 10.37], [5.64, 11.59, 10.34], [4.72, 14.15, 10.37], [5.55, 3.83, 10.4], [4.58, 6.35, 10.38], [3.73, 8.96, 10.37], [0.35, 11.48, 10.16], [0.96, 1.3, 10.32], [7.32, 6.39, 10.38], [6.42, 8.94, 10.38], [4.33, 12.88, 12.75], [5.97, 10.32, 12.75], [1.43, 12.87, 12.79], [2.98, 10.3, 12.76], [4.66, 7.76, 12.74], [6.17, 5.19, 12.73], [-0.02, 10.34, 12.75], [1.68, 7.75, 12.76], [3.27, 5.18, 12.72], [4.69, 2.59, 12.74], [0.33, 5.19, 12.74], [1.79, 2.63, 12.75], [5.73, 15.51, 12.87], [2.94, 12.01, 13.95], [4.52, 9.48, 13.91], [0.0, 12.02, 14.03], [1.54, 9.47, 13.92], [3.16, 6.91, 13.9], [4.68, 4.33, 13.93], [5.88, 12.04, 13.93], [0.2, 6.91, 13.91], [1.77, 4.34, 13.91], [3.24, 1.74, 13.94], [6.11, 6.92, 13.91], [7.61, 4.35, 13.96], [4.32, 14.58, 13.98], [2.89, 13.74, 15.15], [4.45, 11.17, 15.13], [-0.02, 13.76, 15.17], [1.51, 11.15, 15.16], [3.08, 8.61, 15.14], [4.62, 6.06, 15.13], [5.82, 13.73, 15.17], [0.12, 8.61, 15.14], [1.69, 6.05, 15.13], [3.22, 3.47, 15.13], [6.02, 8.62, 15.13], [7.56, 6.05, 15.13], [6.13, 3.48, 15.15], [1.47, 12.88, 16.41], [3.0, 10.31, 16.4], [5.81, 15.46, 16.41], [0.06, 10.31, 16.41], [1.62, 7.74, 16.39], [3.19, 5.18, 16.38], [4.4, 12.88, 16.41], [5.95, 10.31, 16.4], [7.52, 7.75, 16.39], [1.78, 2.61, 16.4], [4.57, 7.75, 16.39], [6.12, 5.18, 16.39], [4.71, 2.6, 16.4], [1.47, 14.61, 17.67], [2.97, 12.02, 17.66], [7.63, 4.32, 17.66], [0.04, 12.02, 17.66], [1.56, 9.43, 17.65], [3.12, 6.88, 17.64], [4.39, 14.6, 17.66], [5.9, 12.01, 17.66], [7.44, 9.44, 17.65], [1.74, 4.32, 17.65], [4.5, 9.44, 17.65], [6.07, 6.88, 17.64], [4.69, 4.32, 17.65], [-0.19, 12.67, 11.57]]}, "run_times": ["search for forms and paths on the learned potential PET-MAD, 12 runs (128 to 176 atoms): 3 to 582 s each on 8 vCPUs (AMD EPYC, Intel Xeon).", "search for forms and paths on the learned potential PET-MAD (176 atoms): 3,832 s on 16 vCPUs (AMD EPYC).", "r²SCAN relaxations of forms, paths and saddles in the DFT code, 50 runs (175 to 176 atoms): 305 to 2,660 s each on 16 vCPUs (AMD EPYC, Intel Xeon).", "r²SCAN single point, with a search for lower electronic states, in the DFT code, 17 runs (128 to 176 atoms): 36 to 65 s each on one H100.", "PBEsol stresses of the perfect crystal, for its lattice, in the DFT code (1 atoms): 5 s on 16 vCPUs (AMD EPYC).", "PBEsol single point, with a search for lower electronic states, in the DFT code, 7 runs (128 to 176 atoms): 30 to 46 s each on one H100.", "RPBE stresses of the perfect crystal, for its lattice, in the DFT code (1 atoms): 4 s on 16 vCPUs (AMD EPYC).", "RPBE single point, with a search for lower electronic states, in the DFT code, 7 runs (128 to 176 atoms): 18 to 36 s each on one H100.", "r²SCAN single point, with a search for lower electronic states, in the DFT code (175 atoms): 56 s on one H200.", "PBEsol single point, with a search for lower electronic states, in the DFT code (175 atoms): 27 s on one H200.", "RPBE single point, with a search for lower electronic states, in the DFT code (175 atoms): 27 s on one H200.", "r²SCAN relaxations of forms, paths and saddles in the DFT code, 3 runs (128 to 129 atoms): 866 to 1,011 s each on 8 vCPUs (Intel Xeon).", "r²SCAN single point, with a search for lower electronic states, in the DFT code (128 atoms): 387 s on 16 vCPUs (AMD EPYC).", "PBEsol single point, with a search for lower electronic states, in the DFT code (128 atoms): 217 s on 16 vCPUs (AMD EPYC).", "RPBE single point, with a search for lower electronic states, in the DFT code (128 atoms): 160 s on 16 vCPUs (AMD EPYC)."]}